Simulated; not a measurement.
{"formula": "BaCa4Ge3", "space_group": "P4/mmm", "property": "plasma frequency and Fermi velocity", "method": {"name": "r²SCAN", "program": "The DFT code and BoltzTraP2 26.3.1", "known_error": "In our tests on 28 metals, its plasma frequencies missed the measured ones by 13% in the median and were mostly too high, most of all in the magnets Fe and FeSn, at 1.7 and 2.6 times the measured."}, "notes": ["BoltzTraP2 interpolated the bands from 220 irreducible k-points. The sums over the Fermi surface are at 300 K, without spin–orbit coupling. The plasma frequency is Drude's, unscreened. All electrons are taken to have one mean free path λ, which isn't calculated. Correlations that make electrons heavier are left out."], "structure": {"cell": {"a": 5.047, "c": 9.653}, "sites": [["Ba", "1a", 0, 0, 0], ["Ca", "4i", 0, 0.5, 0.3151], ["Ge", "1b", 0, 0, 0.5], ["Ge", "2h", 0.5, 0.5, 0.1329]], "relaxed_in": "r²SCAN", "starting_structure": "a guess, made by putting other elements into another crystal's structure, and relaxing or resizing it with learned potentials"}, "values": {"plasma_frequency_eV": 1.39, "rms_fermi_velocity_1e5_m_per_s": 2.56, "resistivity_times_mean_free_path_1e-16_ohm_m2": 69.1, "lowest_plasma_frequency_eV": 0.88, "highest_plasma_frequency_eV": 1.58, "resistivity_times_mean_free_path_along_best_axis_1e-16_ohm_m2": 53.1, "resistivity_times_mean_free_path_along_worst_axis_1e-16_ohm_m2": 173}, "ground_state": {"method": "r²SCAN", "program": "dft", "energy_above_hull_meV_per_atom": 85, "magnetic_order": "none"}, "notes_on_the_results": {"notes": ["The plasma frequency is 1.58 eV in the ab plane and 0.88 along c, with a root mean square of 1.39. On their own k-mesh, these sums have 0.35 states per eV and atom at the Fermi level.", "The resistivity times λ is 53.1 × 10⁻¹⁶ Ω m² in the ab plane and 173 along c, with a harmonic mean of 69.1."]}, "run_times": {"this_property": ["r²SCAN single point with band energies, 2 runs (8 atoms, 192 k-points): 16 s (bands at 40 k-points) and 23 s (bands at 90 k-points) on 4 vCPUs (AMD EPYC).", "r²SCAN single point with band energies, 3 runs (8 atoms, 192 k-points): from 10 s (bands at 220 k-points) to 13 s (bands at 320 k-points) on 16 vCPUs (AMD EPYC), summing to 34 s.", "BoltzTraP2, band interpolation and Boltzmann transport, 3 runs (8 atoms, 4 bands): from 2 s (40 irreducible k-points) to 2 s (220 irreducible k-points) on 4 vCPUs (Intel Xeon), summing to 6 s.", "Together these used 12 vCPU-minutes."]}}